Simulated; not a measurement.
{"material": "Fd-3m ZnGa₂O₄(100) on I4/mmm Ba₃In₂O₆(001)", "family": "junctions of semiconductors and insulators", "design": {"substrate": "Ba3In2O6", "film": "ZnGa2O4", "fit": 1}, "method": "One abrupt interface between two stoichiometric slabs in vacuum, at 0 K, with the film strained to the substrate. Indices are on the axes of each space group's standard setting. Each crystal was relaxed beforehand in r²SCAN+rVV10 in VASP. The learned potential PET-MAD ranked its faces and endings, and with D3 chose the arrangement, and but for magnetic metals and some other magnets set the film's thinning and inner displacements and each slab's far face, which DFT holds as they are. r²SCAN+rVV10 in our DFT code (PAW, 480 eV, dipole correction) relaxed up to 6 Å on each side of the interface, and the same atoms of each slab alone, for up to three pairs of endings. The values are those of the pair with the highest work of separation less the cost of its two cuts, which is the potential's less what the bare slabs gain in DFT. Band edges are those of the unstrained bulk crystals in HSE06, plus any spin–orbit shift from r²SCAN in VASP, lined up by the atoms' potentials in each slab's middle, and followed to the interface along any field there.", "check_against_measurements": {"summary": "The valence offsets were compared with published measurements on 103 pairs, whatever face was measured, and the conduction offsets on 40, many of them derived from measured gaps. They were 0.91 and 0.93 eV off (root mean square). Half of the valence offsets were within 0.38 eV, but 19 missed by over 1 eV, and the worst by 3.9 eV. Sorted afterwards, those with a face that is said to be made neutral by a partly filled plane, or with a warning of a field, did no better than predicting no change, and those with a gap of over 6 eV were about 1.2 eV off. The work and the dipole are unchecked. About a fifth of the library was added after this comparison: most of its magnets, ordered alloys and semimetals, every crystal of over 24 atoms, and those with Pr, Nd or a noble gas.", "properties": {"valence offset": {"bar": "missed, with a mean error in a change of 0.92 eV, against a bar of 0.35 and 1.76 for predicting no change", "least_change_taken_as_resolved": "0.95 eV"}, "conduction offset": {"bar": "missed, with a mean error in a change of 0.70 eV, against a bar of 0.35 and 1.42 for predicting no change", "least_change_taken_as_resolved": "0.95 eV"}}}, "known_limit": "Our DFT code often warns that a k-mesh, which is shifted off Γ, lacks the crystal's symmetry. For 107 bulk crystals with that warning, the HSE06 gaps were within 0.1 eV of VASP's. Its effect on the slabs is untested.", "warnings": ["Nothing tests how far the two crystals would react in time, or whether this interface could be grown. Other faces, endings or oxygen contents can give very different values."], "caution": "Some of these results are doubtful; see the notes after them.", "substrate": {"formula": "Ba3In2O6", "space_group": "I4/mmm", "lattice_lengths_A": [4.193, 4.193, 21.545], "face": "(001)", "cells_in_the_ending": 1, "outer_planes_before_relaxing": "O, Ba at 0.3 Å, In at 2.1 Å, O₂ at 2.5 Å", "on_the_relaxed_bare_face": "each element's outermost atom lies at a depth of 0.0 Å for O, 0.3 Å for Ba and 2.0 Å for In", "hse06_gap_eV": 2.12, "r2scan_rvv10_gap_without_spin_orbit_coupling_eV": 1.33, "spin_orbit_coupling_included": true, "bare_ionisation_energy_eV": 5.01, "bare_electron_affinity_eV": 2.89}, "film": {"formula": "ZnGa2O4", "space_group": "Fd-3m", "lattice_lengths_A": [8.322, 8.322, 8.322], "face": "(100)", "cells_in_the_ending": 1, "outer_planes_before_relaxing": "GaO₂, Zn at 1.1 Å, Ga₂O₄ at 2.2 Å (the cut goes through a plane of Ga₂O₄, and leaves it partly filled, with GaO₂)", "on_the_relaxed_bare_face": "each element's outermost atom lies at a depth of 0.0 Å for O, 0.4 Å for Ga and 1.0 Å for Zn", "note": "The lattice lengths are the unstrained crystal's, and the bare levels the strained film's.", "hse06_gap_eV": 4.42, "r2scan_rvv10_gap_without_spin_orbit_coupling_eV": 3.2, "spin_orbit_coupling_included": true, "bare_ionisation_energy_eV": 9.75, "bare_electron_affinity_eV": 5.33}, "fit": "1 cell of ZnGa₂O₄(100) on 2 of Ba₃In₂O₆(001), with [01-1] along [1-10], in 35.2 Å² and 129 atoms; the film is strained by +0.8% and +0.8% in the plane and −0.9% along its normal", "values": {"valence_offset_eV": -2.93, "conduction_offset_eV": -0.63, "work_of_separation_J_per_m2": 1.53, "shortest_distance_across_A": 1.83, "interface_dipole_eV": 1.81, "alignment": "staggered (type II), with the lower conduction edge in ZnGa₂O₄ and the higher valence edge in Ba₃In₂O₆"}, "standard_errors": {}, "definitions": {"valence_offset_eV": "The film's valence edge less the substrate's.", "conduction_offset_eV": "The film's conduction edge less the substrate's.", "work_of_separation_J_per_m2": "The energy to part the interface into two relaxed slabs, with the film still strained.", "shortest_distance_across_A": "The shortest distance between an atom of the substrate and one of the film.", "interface_dipole_eV": "How far joining raises the film's levels against the substrate's, from where a common vacuum level puts them."}, "search": ["the learned potential PET-MAD, with D3's dispersion, relaxed 32 placings of 2 pairs of endings, and has a work of separation of 1.62 J/m² for this one", "Ba₃In₂O₆ ends, before relaxing and in one cell of its face, in O, Ba at 0.3 Å, In at 2.1 Å, O₂ at 2.5 Å", "ZnGa₂O₄ ends, before relaxing and in one cell of its face, in GaO₂, Zn at 1.1 Å, Ga₂O₄ at 2.2 Å (the cut goes through a plane of Ga₂O₄, and leaves it partly filled, with GaO₂)"], "other_endings": ["in the same DFT with ZnGa₂O₄ ending in another arrangement of the same planes, which ranks 0.08 J/m² behind: valence offset −1.96 eV, conduction offset +0.34 eV, dipole +2.09 eV and work of separation 1.43 J/m², with a bare ionisation energy of 9.07 eV for ZnGa₂O₄ and Ga–O nearest across (its joined cell's furthest atom, of Zn, moved 0.59 Å)"], "bonding": "shortest distance across 1.83 Å (Ga–O, the film's atom first); contacts within 1.17 times their covalent radii and 0.7 Å of both atoms' shortest: Ga–O 2.8 per nm² at 1.83 Å, O–Ba 11.4 per nm² at 2.72–2.82 Å, Zn–Ba 2.8 per nm² at 3.30 Å", "structure": {"cell_A": [[4.193, 4.193, 0.0], [-4.193, 4.193, 0.0], [0.0, 0.0, 64.0]], "symbols": "O Ba In O O Ba O O In Ba O O Ba In O O Ba O O In Ba O O Ba In O O Ba O O In Ba O O Ba In O O Ba O O In Ba O O Ba In O O Ba O O In Ba O O Ba In O O Ba O O In Ba O O O Ga Zn O O Ga Ga O O Zn O O Ga Ga O O Zn O O Ga Ga O O Zn O O Ga Ga O O Zn O O Ga Ga O O Zn O O Ga Ga O O Zn O O Ga Ga O O Zn O O Ga Ga O O Zn Ga O O", "substrate_atoms": 66, "positions_from_the_learned_potential_A": [[2.09, 2.1, 6.74], [0.0, 8.38, 7.06], [2.1, 2.1, 8.8], [-2.1, 4.19, 9.2], [-0.0, 2.1, 9.19], [-0.0, 8.38, 11.0], [-2.1, 4.19, 12.82], [0.0, 2.1, 12.82], [2.1, 2.1, 13.21], [0.0, 0.0, 14.96], [2.1, 2.1, 15.29], [0.0, 0.0, 17.5], [2.1, 2.1, 17.84], [4.19, 4.19, 19.58], [0.0, 2.1, 19.98], [-2.1, 4.19, 19.98], [2.1, 2.1, 21.78], [0.0, 2.1, 23.59], [-2.1, 4.19, 23.59], [0.0, 0.0, 23.98], [2.1, 2.1, 25.73], [4.19, 4.19, 26.07], [2.1, 2.1, 28.27], [0.0, 0.0, 28.61], [2.1, 2.1, 30.36], [-2.1, 4.19, 30.75], [0.0, 2.1, 30.75], [-0.01, 0.01, 32.61], [-2.08, 4.18, 34.2], [-0.01, 2.09, 34.55], [-2.05, 6.23, 34.84], [4.07, 4.17, 36.72], [-1.65, 6.04, 36.82], [-2.1, 2.1, 6.74], [0.0, 4.19, 7.06], [-2.1, 2.1, 8.8], [2.1, 4.19, 9.2], [-0.0, 6.29, 9.19], [-0.0, 4.19, 11.0], [2.1, 4.19, 12.82], [0.0, 6.29, 12.82], [-2.1, 2.1, 13.21], [0.0, 4.19, 14.96], [2.1, 6.29, 15.29], [0.0, 4.19, 17.5], [2.1, 6.29, 17.84], [-0.0, 4.19, 19.58], [0.0, 6.29, 19.98], [2.1, 4.19, 19.98], [2.1, 6.29, 21.78], [0.0, 6.29, 23.59], [2.1, 4.19, 23.59], [0.0, 4.19, 23.98], [2.1, 6.29, 25.73], [-0.0, 4.19, 26.07], [-2.1, 2.1, 28.27], [0.0, 4.19, 28.61], [2.1, 6.29, 30.36], [2.1, 4.19, 30.75], [0.0, 6.29, 30.75], [0.02, 4.18, 32.59], [2.1, 4.21, 34.55], [0.02, 6.29, 34.19], [-2.14, 2.14, 34.76], [0.02, 4.16, 36.56], [-2.42, 2.5, 36.88], [2.46, 2.97, 57.26], [-0.32, 4.17, 57.25], [-0.85, 5.75, 56.9], [0.95, 3.32, 56.21], [-2.42, 4.19, 55.1], [0.02, 6.48, 55.17], [4.06, 4.28, 54.96], [-2.21, 2.3, 54.92], [2.1, 4.51, 54.93], [-0.23, 2.1, 54.99], [-1.21, 5.32, 53.99], [-2.1, 2.14, 52.99], [3.96, 4.42, 53.01], [-0.1, 2.22, 52.97], [1.97, 4.34, 52.96], [1.88, 2.33, 52.89], [-0.02, 4.22, 52.89], [-3.27, 3.28, 51.9], [1.87, 4.23, 50.99], [-0.01, 2.33, 50.99], [-0.12, 4.32, 50.9], [1.98, 2.23, 50.9], [-2.11, 4.42, 50.82], [-0.22, 6.32, 50.82], [-1.17, 1.18, 49.87], [2.08, 2.12, 48.93], [-0.22, 4.43, 48.93], [-0.12, 6.42, 48.84], [-2.21, 4.32, 48.84], [-2.31, 2.33, 48.76], [-0.02, 0.03, 48.76], [0.93, 3.28, 47.81], [-2.32, 4.23, 46.86], [-0.01, 6.52, 46.86], [-0.12, 0.13, 46.78], [-2.21, 2.23, 46.78], [2.08, 4.42, 46.69], [-0.22, 2.13, 46.69], [-1.17, 5.37, 45.75], [-2.11, 2.12, 44.8], [-0.22, 0.24, 44.8], [-0.12, 2.23, 44.71], [1.98, 4.32, 44.72], [1.88, 2.33, 44.63], [-0.02, 4.22, 44.63], [-3.26, 3.28, 43.75], [1.88, 4.23, 42.7], [-0.02, 2.33, 42.7], [-0.11, 4.31, 42.66], [1.98, 2.23, 42.69], [-2.1, 4.42, 42.63], [-0.21, 6.3, 42.63], [-1.13, 1.15, 41.53], [-2.07, 6.28, 40.7], [-0.28, 4.48, 40.64], [-0.11, 6.47, 40.72], [-2.27, 4.33, 40.72], [-2.35, 2.38, 40.35], [-4.14, 4.15, 40.53], [0.98, 3.21, 39.56], [-1.84, 1.87, 38.52], [1.92, 4.35, 38.43], [-0.09, 2.19, 38.43]], "relaxed_positions_A": [[2.09, 2.1, 6.74], [0.0, 8.38, 7.06], [2.1, 2.1, 8.8], [-2.1, 4.19, 9.2], [-0.0, 2.1, 9.19], [-0.0, 8.38, 11.0], [-2.1, 4.19, 12.82], [0.0, 2.1, 12.82], [2.1, 2.1, 13.21], [0.0, 0.0, 14.96], [2.1, 2.1, 15.29], [0.0, 0.0, 17.5], [2.1, 2.1, 17.84], [4.19, 4.19, 19.58], [0.0, 2.1, 19.98], [-2.1, 4.19, 19.98], [2.1, 2.1, 21.78], [0.0, 2.1, 23.59], [-2.1, 4.19, 23.59], [0.0, 0.0, 23.98], [2.1, 2.1, 25.73], [4.19, 4.19, 26.07], [2.1, 2.1, 28.27], [0.0, 0.0, 28.61], [2.1, 2.1, 30.36], [-2.1, 4.19, 30.75], [0.0, 2.1, 30.75], [-0.01, 0.02, 32.56], [-2.09, 4.19, 34.22], [-0.02, 2.09, 34.56], [-2.06, 6.24, 34.82], [4.09, 4.19, 36.61], [-1.66, 6.05, 36.81], [-2.1, 2.1, 6.74], [0.0, 4.19, 7.06], [-2.1, 2.1, 8.8], [2.1, 4.19, 9.2], [-0.0, 6.29, 9.19], [-0.0, 4.19, 11.0], [2.1, 4.19, 12.82], [0.0, 6.29, 12.82], [-2.1, 2.1, 13.21], [0.0, 4.19, 14.96], [2.1, 6.29, 15.29], [0.0, 4.19, 17.5], [2.1, 6.29, 17.84], [0.0, 4.19, 19.58], [0.0, 6.29, 19.98], [2.1, 4.19, 19.98], [2.1, 6.29, 21.78], [0.0, 6.29, 23.59], [2.1, 4.19, 23.59], [0.0, 4.19, 23.98], [2.1, 6.29, 25.73], [0.0, 4.19, 26.07], [-2.1, 2.1, 28.27], [0.0, 4.19, 28.61], [2.1, 6.29, 30.36], [2.1, 4.19, 30.75], [0.0, 6.29, 30.75], [0.01, 4.19, 32.55], [2.09, 4.21, 34.55], [0.01, 6.3, 34.2], [-2.14, 2.15, 34.73], [0.01, 4.17, 36.5], [-2.43, 2.5, 36.86], [2.46, 2.96, 57.24], [-0.32, 4.16, 57.23], [-0.85, 5.74, 56.88], [0.95, 3.31, 56.19], [-2.42, 4.18, 55.08], [0.02, 6.47, 55.15], [4.06, 4.27, 54.94], [-2.21, 2.29, 54.9], [2.1, 4.5, 54.91], [-0.23, 2.09, 54.97], [-1.21, 5.31, 53.97], [-2.1, 2.13, 52.97], [3.96, 4.41, 52.99], [-0.1, 2.21, 52.95], [1.97, 4.33, 52.94], [1.88, 2.32, 52.87], [-0.02, 4.21, 52.87], [-3.27, 3.27, 51.88], [1.88, 4.22, 50.97], [-0.01, 2.32, 50.97], [-0.12, 4.31, 50.88], [1.98, 2.22, 50.88], [-2.11, 4.41, 50.8], [-0.22, 6.31, 50.8], [-1.16, 1.17, 49.85], [2.08, 2.11, 48.91], [-0.21, 4.42, 48.91], [-0.12, 6.41, 48.82], [-2.21, 4.31, 48.82], [-2.31, 2.32, 48.74], [-0.02, 0.02, 48.74], [0.93, 3.27, 47.79], [-2.32, 4.22, 46.84], [-0.01, 6.51, 46.84], [-0.12, 0.12, 46.76], [-2.21, 2.22, 46.76], [2.08, 4.41, 46.67], [-0.22, 2.12, 46.67], [-1.16, 5.36, 45.73], [-2.11, 2.11, 44.78], [-0.21, 0.23, 44.78], [-0.12, 2.22, 44.69], [1.98, 4.31, 44.7], [1.88, 2.32, 44.61], [-0.02, 4.21, 44.61], [-3.26, 3.27, 43.7], [1.89, 4.22, 42.7], [-0.02, 2.31, 42.7], [-0.1, 4.3, 42.62], [1.98, 2.22, 42.66], [-2.09, 4.41, 42.62], [-0.21, 6.29, 42.62], [-1.14, 1.15, 41.48], [-2.07, 6.27, 40.7], [-0.27, 4.47, 40.64], [-0.11, 6.45, 40.7], [-2.26, 4.31, 40.7], [-2.35, 2.36, 40.34], [-4.13, 4.13, 40.54], [1.0, 3.19, 39.5], [-1.84, 1.87, 38.48], [1.95, 4.34, 38.41], [-0.09, 2.17, 38.42]], "largest_force_eV_per_A": 0.062}, "notes_on_the_results": {"warnings": ["ZnGa₂O₄'s bare levels, and so the dipole, are those of its partly filled plane, and may be far from a real surface's. So may the line-up, where the crystals hardly bond."]}, "run_times": ["structure search with the learned potential PET-MAD and D3 (129 atoms): 281 s on 16 vCPUs (Intel Xeon).", "r²SCAN+rVV10 potentials and edges of a bulk crystal in our DFT code, 2 runs (11 to 14 atoms): 4 to 12 s each on 16 vCPUs (AMD EPYC).", "HSE06 band edges of a bulk crystal in our DFT code, 2 runs (11 to 14 atoms): 8 to 18 s each on 16 vCPUs (AMD EPYC, Intel Xeon).", "r²SCAN+rVV10 relaxation of a slab in our DFT code, 5 runs (63 to 129 atoms): 62 to 915 s each on 16 vCPUs (AMD EPYC).", "r²SCAN+rVV10 single point of a slab in our DFT code, 5 runs (63 to 129 atoms): 22 to 207 s each on 16 vCPUs (AMD EPYC, Intel Xeon)."]}